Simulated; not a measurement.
{"reaction": "NbCl5 + Al(N(CH3)2)3 → Nb(N(CH3)2)Cl4 + Al(N(CH3)2)2Cl", "what": "Exchange of ligands in the gas: Cl on Nb changes places with N(CH3)2 on the Al of Al(N(CH3)2)3.", "about": "One reaction of two uncharged molecules in the gas. The first is a precursor for atomic layer or chemical vapour deposition, a fragment of one or the product of its earlier exchanges, and the other a co-reactant, etchant, by-product or radical that it may meet. Such reactions run where doses overlap, and are only analogues of those on a surface. The reaction was listed by rule, so the same pair may react faster in another way, and its molecules may never have been made. Each is taken as a monomer, though some, such as BH3 and many of Al's, dimerise. Formulas show which atoms are joined, and no multiple bonds.", "method": {"program": "PySCF 2.15.1, in Gaussian basis sets with density fitting. Elements beyond Kr have scalar-relativistic core potentials, and lighter ones no relativity.", "search": "The learned potential OrbMol-v2 searched each molecule's shapes, conformers and spins. It sought the path from random guesses with the bonds half made, and by drawing the free molecules together, and followed each saddle down on both sides. Isomers of one complex are taken to interconvert freely.", "structures": "The lowest few forms of each molecule and the lowest path's saddles were relaxed in ωB97X-D3(BJ), in def2-TZVP with def2-SVP on C and H. So were that path's intermediates, and the reactants' complex and the deepest one where the potential binds them by over 34 kJ/mol, in one whole spin. That functional also gave the harmonic vibrations (by finite differences), the dipoles, the Mayer bond orders and the Hirshfeld charges, whose free atoms are spherical, spin-restricted Hartree–Fock ones.", "energies": "Single points on those structures in def2-TZVPD, with no counterpoise correction. ωB97M-V is the main method, and each molecule has the spin that is lowest in it. Open shells are unrestricted, and so is a singlet saddle, pair's complex or molecule with a partly filled d shell, where ωB97X-D3(BJ) finds that lower. Those states were tested for stability only in that functional, from which the others start. The d⁰ molecules of Cr, Ru and Os were tested too, unless a doubt says otherwise, but are taken as open shells only where all four functionals prefer that by 8 kJ/mol or more, since exact exchange favours it. Other singlet molecules are restricted and untested. r²SCAN has no exact exchange, and usually puts barriers too low. Spin–orbit coupling is left out, but for the levels of free O, OH and halogen atoms, which are from separate first-order PBE0 runs in our DFT code.", "thermal_terms": "Ideal gases at 1 bar, of rigid rotors with unscaled harmonic vibrations, each in one conformer. The entropy of modes under about 100 cm⁻¹ is damped by Grimme's formula. All the methods share these terms.", "rates": "Transition-state theory from the free reactants over each saddle, with Eckart's tunnelling. That is in series with their meeting, as hard spheres 5 Å across, and with the products' parting, by detailed balance with such a meeting (or for a single product, with its falling apart at kT/h). They're forward rates, in the limit of high pressure, with any complex in a steady state. An error of 10 kJ/mol changes one eightfold at 300 °C. The shared entropies' error can be tenfold too, and isn't in the spread."}, "known_errors": ["Against measurements on small molecules, ωB97M-V missed three of our five marks. Its reaction enthalpies are off by 7 kJ/mol on average (8%) in 27 cases with no transition metal, which passed, and by 20 (24%) in 14 with one, which missed. Its 16 rates of abstraction are off threefold on average, which passed. Its 12 other rates are off twentyfold, and their changes between like cases by 106%, which missed. The worst are its only two of transition metals: Ti(NMe2)4 with NH3 is ten million times too slow, for no known reason, and Fe(CO)4 with H2, which changes spin, 20,000 times too fast. Its 20 activation energies are off by 7 kJ/mol (42%), which missed. In that order CCSD(T), which lacks that Ti case, is off by 6%, 16%, elevenfold, eightfold and 21%. Four more cases have no calculated rate. Nearly all the rates are of silanes and germanes, and none is of Mo, W, Ru, Rh or Ir, nor of an exchange between centres, a silylation, an addition to an oxo or a transfer of O.", "In 47 random cases with a rate, most of them small, a separate search from other random starts gave one over ten times higher in 1 (2%), by 300,000 times, and over ten times lower in 2.", "DFT refines only the potential's lowest saddle for a stage, unless that fails. "], "molecules": {"NbCl5": {"spin": "singlet", "reacting_bonds": ["Nb–Cl 2.30 Å, order 1.13"], "charges_e": ["Nb +0.74"], "dipole_D": 0.02, "symmetry_number": 6}, "Al(N(CH3)2)3": {"spin": "singlet", "reacting_bonds": ["Al–N 1.78 Å, order 1.11"], "charges_e": ["Al +0.58"], "dipole_D": 0.0, "symmetry_number": 6}, "Nb(N(CH3)2)Cl4": {"spin": "singlet", "reacting_bonds": ["Nb–N 1.88 Å, order 1.28"], "charges_e": ["Nb +0.76"], "dipole_D": 5.14, "symmetry_number": 2}, "Al(N(CH3)2)2Cl": {"spin": "singlet", "reacting_bonds": ["Al–Cl 2.10 Å, order 1.13"], "charges_e": ["Al +0.57"], "dipole_D": 2.26, "symmetry_number": 2}}, "reaction_enthalpy_at_298_K_kJ_mol": {"ωB97M-V": -91.1, "PW6B95-D3(BJ)": -85.1, "PBE0-D3(BJ)": -87.8, "r²SCAN-D4": -82.9, "range": "8.2 kJ/mol, 9% of their mean size", "signs": "agree"}, "of_which_zero_point_kJ_mol": 1.0, "reaction_entropy_at_298_K_J_mol_K": 32.5, "ωB97M-V_reaction_free_energy_at_1_bar_kJ_mol": {"100 °C": -103.1, "200 °C": -106.2, "300 °C": -109.2, "400 °C": -112.3}, "paths": [{"whole_spin": "singlet", "tries": 104, "path": "The lowest found. A lower one may exist.", "stages": [{"no_barrier": "On the potential the free reactants can fall together into an intermediate with both the old and the new bonds with no barrier. ωB97X-D3(BJ) single points at 22 places on that approach, from +4 to -174 kJ/mol over those molecules in their lowest spins, show none over 4 kJ/mol, though one between two of them wouldn't show, and that functional and basis tend to bind more than ωB97M-V does."}, {"no_saddle_in_DFT": "The potential has one between an intermediate with both the old and the new bonds and the products' complex. DFT converged one from it, but its descents didn't reach those minima.", "electronic_energy_of_the_potentials_saddle_over_the_free_reactants_kJ_mol": {"ωB97M-V": -98.3, "PW6B95-D3(BJ)": -98.9, "PBE0-D3(BJ)": -91.0, "r²SCAN-D4": -84.6, "range": "14.3 kJ/mol, 15% of their mean size", "signs": "agree"}}], "lowest_complexes_found": [{"what": "the products' complex", "enthalpy_over_the_free_reactants_at_298_K_kJ_mol": {"ωB97M-V": -161.9, "PW6B95-D3(BJ)": -162.9, "PBE0-D3(BJ)": -156.7, "r²SCAN-D4": -148.1, "range": "14.8 kJ/mol, 9% of their mean size", "signs": "agree"}, "entropy_at_298_K_J_mol_K": -176.0, "parting": ["Nb–Cl 2.57 Å, order 0.63", "Al–N 3.60 Å, order 0.00"], "forming": ["Nb–N 1.94 Å, order 1.24", "Al–Cl 2.26 Å, order 0.65"], "other_bonds_between_the_two": ["Cl–Al 2.26 Å, order 0.65"], "charge_on_the_first_reactants_atoms_e": -0.02}, {"what": "an intermediate with both the old and the new bonds", "enthalpy_over_the_free_reactants_at_298_K_kJ_mol": {"ωB97M-V": -147.7, "PW6B95-D3(BJ)": -146.9, "PBE0-D3(BJ)": -140.8, "r²SCAN-D4": -132.1, "range": "15.6 kJ/mol, 11% of their mean size", "signs": "agree"}, "entropy_at_298_K_J_mol_K": -195.1, "parting": ["Nb–Cl 2.55 Å, order 0.66", "Al–N 1.98 Å, order 0.55"], "forming": ["Nb–N 2.21 Å, order 0.59", "Al–Cl 2.26 Å, order 0.64"], "charge_on_the_first_reactants_atoms_e": 0.08}]}], "rates": {"no_saddle": "The methods enter only by the reaction's free energy, so their agreement says nothing of the rate's error.", "°C": [100, 200, 300, 400], "log10_rate_constant_cm3_per_molecule_and_s": {"hard spheres": [-9.7, -9.6, -9.6, -9.5]}, "ωB97M-V_log10_chance_per_collision": [0.0, 0.0, 0.0, 0.0], "ωB97M-V_limited_at_300_°C_by": "the reactants' meeting, so this is only a ceiling, and the need to line up can make the real rate far lower"}, "doubts": ["Some of these results are doubtful; see the notes after them."], "notes_on_the_results": {"doubts": ["A stage of the singlet path has no saddle in DFT, and its rate takes that stage to be no bottleneck."]}, "run_times": ["search over shapes, conformers and spins, with the learned potential OrbMol-v2, 3 runs (6 to 20 atoms): 19 to 57 s each on 4 vCPUs (AMD EPYC).", "ωB97X-D3(BJ) relaxations and vibrations, and single points in four functionals, in PySCF, 3 runs (6 to 20 atoms): 462 to 1,302 s each on 8 vCPUs (AMD EPYC).", "search over shapes, conformers and spins, with the learned potential OrbMol-v2 (28 atoms): 123 s on 16 vCPUs (AMD EPYC).", "ωB97X-D3(BJ) relaxations and vibrations, and single points in four functionals, in PySCF (28 atoms): 1,302 s on 16 vCPUs (AMD EPYC).", "search for a reaction's path, with the learned potential OrbMol-v2 (34 atoms): 1,161 s on 16 vCPUs (Intel Xeon).", "ωB97X-D3(BJ) single points along a path, in PySCF (34 atoms): 1,640 s on 32 vCPUs (AMD EPYC).", "ωB97X-D3(BJ) saddle search and vibrations, and single points in four functionals, in PySCF (34 atoms): 37,818 s on 32 vCPUs (AMD EPYC).", "ωB97X-D3(BJ) relaxation of a complex, its vibrations, and single points in four functionals, in PySCF, 2 runs (34 atoms): 9,698 to 9,864 s each on 32 vCPUs (AMD EPYC, Intel Xeon)."]}